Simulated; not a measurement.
{"formula": "Zr3CoGa5", "space_group": "P-62m", "property": "orbital make-up of the electronic states", "method": {"name": "r²SCAN, with Löwdin's projections of the states", "program": "our DFT code", "known_error": "In our tests on 61 crystals, our DFT code and VASP agreed within 0.05 eV on a centre and 1 point on a share nine times in ten, but another choice of orbitals often changes a share by 10 to 60% of itself, and typically moves a centre by 0.1 eV, or by 0.3 for an early metal's d and 0.7 for a metal's p."}, "notes": ["Our DFT code projects the states on free atoms' orbitals, made orthogonal by Löwdin's method, and our own script averages over energy, so counts and shares are approximate.", "A shell's centre is the mean energy of the middle 80% of its filled states, over all its element's atoms, and its marks are the means around their 10% and 90% points. Its count includes its share of the bonds, so a formally empty shell has one too.", "Energies are from the Fermi level, and states are counted down to −12 eV, or −17 for Zr 4d, Ga 4s and Ga 4p. A shell may have gaps between its marks, so its centre is a mean and needn't be a level. Weight in a distant band can pull a mark far out, and the centre too.", "Densities of states are of both spins, and are converged to about 5%, except beside narrow peaks and in dips. Those at the Fermi level are averaged over about 0.1 eV, so beside a steep edge they take in its tail.", "The rest of the states lies in shells that aren't named, such as most elements' outer s, or in no orbital, as between the atoms. Most metals' empty p shells aren't projected on, so their neighbours' counts and shares take in part of that weight."], "values": {"filled_shells": {"Zr 4d": {"electrons_per_atom": 3.1, "centre_eV": -2.53, "lower_mark_eV": -6.4, "upper_mark_eV": -0.7}, "Co 3d": {"electrons_per_atom": 7.9, "centre_eV": -2.1, "lower_mark_eV": -3.4, "upper_mark_eV": -1.3}, "Ga 4s": {"electrons_per_atom": 1.0, "centre_eV": -7.58, "lower_mark_eV": -10.2, "upper_mark_eV": -3.6}, "Ga 4p": {"electrons_per_atom": 2.3, "centre_eV": -3.72, "lower_mark_eV": -8.2, "upper_mark_eV": -1.4}}, "states_at_the_fermi_level_per_eV_per_atom": 0.36, "mean_states_per_eV_per_atom_in_ranges_from_the_fermi_level": {"−1.5 to 0 eV": 0.38, "−0.3 to 0 eV": 0.31, "0 to 0.3 eV": 0.56, "0 to 1.5 eV": 0.54}, "shares_at_the_fermi_level_percent": {"Zr 4d": 59, "Ga 4p": 18, "Co 3d": 17, "Ga 4s": 1, "the rest": 4}, "states_at_the_fermi_level_per_eV_per_atom_of_its_element": {"Zr 4d": 0.64, "Co 3d": 0.56, "Ga 4s": 0.009, "Ga 4p": 0.12}}, "structure": {"cell": {"a": 6.604, "c": 3.961}, "sites": [["Zr", "3f", 0.3964, 0, 0], ["Co", "1a", 0, 0, 0], ["Ga", "2d", "1/3", "2/3", 0.5], ["Ga", "3g", 0.76, 0, 0.5]], "relaxed_in": "r²SCAN", "starting_structure": "a guess, made by putting other elements into another crystal's structure, and relaxing or resizing it with learned potentials"}, "ground_state": {"method": "r²SCAN", "program": "our DFT code", "energy_above_hull_meV_per_atom": 0, "magnetic_order": "none"}, "notes_on_the_results": {"notes": ["Within 1.5 eV of the Fermi level the density of states, per eV and atom and averaged over about 0.1 eV, is highest (1.03) at +0.40 eV. It stays above half of that from +0.12 to +0.78 eV. Within 1.5 eV of the Fermi level it is lowest (0.19) at −0.60 eV."]}, "run_times": {"this_property": ["Our DFT code, r²SCAN single point with density of states (9 atoms, 324 k-points, 2,448-point k-mesh for the density of states): 17 s on 16 vCPUs (AMD EPYC)."]}}